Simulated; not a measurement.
{"material": "I4₁/amd Mg₂NF(001) on I4/mmm Sr₂TiO₄(001)", "family": "junctions of semiconductors and insulators", "design": {"substrate": "Sr2TiO4", "film": "Mg2NF", "fit": 1}, "method": "One abrupt interface between two stoichiometric slabs in vacuum, at 0 K, with the film strained to the substrate. Indices are on the axes of each space group's standard setting. Each crystal was relaxed beforehand in r²SCAN+rVV10 in VASP. The learned potential PET-MAD ranked its faces and endings, and with D3 chose the arrangement, and but for magnetic metals and some other magnets set the film's thinning and inner displacements and each slab's far face, which DFT holds as they are. r²SCAN+rVV10 in our DFT code (PAW, 480 eV, dipole correction) relaxed up to 6 Å on each side of the interface, and the same atoms of each slab alone, for up to three pairs of endings. The values are those of the pair with the highest work of separation less the cost of its two cuts, which is the potential's less what the bare slabs gain in DFT. Band edges are those of the unstrained bulk crystals in HSE06, plus any spin–orbit shift from r²SCAN in VASP, lined up by the atoms' potentials in each slab's middle, and followed to the interface along any field there.", "check_against_measurements": {"summary": "The valence offsets were compared with published measurements on 103 pairs, whatever face was measured, and the conduction offsets on 40, many of them derived from measured gaps. They were 0.91 and 0.93 eV off (root mean square). Half of the valence offsets were within 0.38 eV, but 19 missed by over 1 eV, and the worst by 3.9 eV. Sorted afterwards, those with a face that is said to be made neutral by a partly filled plane, or with a warning of a field, did no better than predicting no change, and those with a gap of over 6 eV were about 1.2 eV off. The work and the dipole are unchecked. About a fifth of the library was added after this comparison: most of its magnets, ordered alloys and semimetals, every crystal of over 24 atoms, and those with Pr, Nd or a noble gas.", "properties": {"valence offset": {"bar": "missed, with a mean error in a change of 0.92 eV, against a bar of 0.35 and 1.76 for predicting no change", "least_change_taken_as_resolved": "0.95 eV"}, "conduction offset": {"bar": "missed, with a mean error in a change of 0.70 eV, against a bar of 0.35 and 1.42 for predicting no change", "least_change_taken_as_resolved": "0.95 eV"}}}, "known_limit": "Our DFT code often warns that a k-mesh, which is shifted off Γ, lacks the crystal's symmetry. For 107 bulk crystals with that warning, the HSE06 gaps were within 0.1 eV of VASP's. Its effect on the slabs is untested.", "warnings": ["Nothing tests how far the two crystals would react in time, or whether this interface could be grown. Other faces, endings or oxygen contents can give very different values."], "substrate": {"formula": "Sr2TiO4", "space_group": "I4/mmm", "lattice_lengths_A": [3.881, 3.881, 12.579], "face": "(001)", "cells_in_the_ending": 1, "outer_planes_before_relaxing": "SrO, TiO₂ at 2.0 Å", "on_the_relaxed_bare_face": "each element's outermost atom lies at a depth of 0.0 Å for O, 0.2 Å for Sr and 1.9 Å for Ti", "hse06_gap_eV": 3.53, "r2scan_rvv10_gap_without_spin_orbit_coupling_eV": 2.43, "spin_orbit_coupling_included": true, "bare_ionisation_energy_eV": 4.86, "bare_electron_affinity_eV": 1.32}, "film": {"formula": "Mg2NF", "space_group": "I4_1/amd", "lattice_lengths_A": [4.156, 4.156, 9.986], "face": "(001)", "cells_in_the_ending": 1, "outer_planes_before_relaxing": "Mg, NF at 0.4 Å, Mg at 0.7 Å, Mg at 2.5 Å", "on_the_relaxed_bare_face": "each element's outermost atom lies at a depth of 0.0 Å for Mg, 0.1 Å for N and 0.2 Å for F", "note": "The lattice lengths are the unstrained crystal's, and the bare levels the strained film's.", "hse06_gap_eV": 3.67, "r2scan_rvv10_gap_without_spin_orbit_coupling_eV": 2.93, "spin_orbit_coupling_included": false, "bare_ionisation_energy_eV": 5.52, "bare_electron_affinity_eV": 1.85}, "fit": "4 cells of Mg₂NF(001) on 5 of Sr₂TiO₄(001), with [010] along [2-10], in 75.3 Å² and 233 atoms; the film is strained by +4.4% and +4.4% in the plane and −3.6% along its normal", "values": {"valence_offset_eV": 0.64, "conduction_offset_eV": 0.78, "work_of_separation_J_per_m2": 0.86, "shortest_distance_across_A": 1.98, "interface_dipole_eV": 1.3, "alignment": "staggered (type II), with the lower conduction edge in Sr₂TiO₄ and the higher valence edge in Mg₂NF"}, "standard_errors": {}, "definitions": {"valence_offset_eV": "The film's valence edge less the substrate's.", "conduction_offset_eV": "The film's conduction edge less the substrate's.", "work_of_separation_J_per_m2": "The energy to part the interface into two relaxed slabs, with the film still strained.", "shortest_distance_across_A": "The shortest distance between an atom of the substrate and one of the film.", "interface_dipole_eV": "How far joining raises the film's levels against the substrate's, from where a common vacuum level puts them."}, "search": ["the learned potential PET-MAD, with D3's dispersion, relaxed 32 placings, and has a work of separation of 0.96 J/m² for this one", "Sr₂TiO₄ ends, before relaxing and in one cell of its face, in SrO, TiO₂ at 2.0 Å", "Mg₂NF ends, before relaxing and in one cell of its face, in Mg, NF at 0.4 Å, Mg at 0.7 Å, Mg at 2.5 Å"], "other_endings": [], "bonding": "shortest distance across 1.98 Å (Mg–O, the film's atom first); contacts within 1.17 times their covalent radii and 0.7 Å of both atoms' shortest: Mg–O 2.7 per nm² at 1.98 Å, F–Sr 1.3 per nm² at 2.56 Å, N–Sr 5.3 per nm² at 2.91–2.94 Å, Mg–Sr 5.3 per nm² at 3.21–3.34 Å", "structure": {"cell_A": [[3.881, 7.763, 0.0], [-7.763, 3.881, 0.0], [0.0, 0.0, 50.4]], "symbols": "O Sr Ti O O Sr O O Sr Ti O O Sr O O Sr Ti O O Sr O O Sr Ti O O Sr O O Sr Ti O O Sr O O Sr Ti O O Sr O O Sr Ti O O Sr O O Sr Ti O O Sr O O Sr Ti O O Sr O O Sr Ti O O Sr O O Sr Ti O O Sr O O Sr Ti O O Sr O O Sr Ti O O Sr O O Sr Ti O O Sr O O Sr Ti O O Sr O Mg N F Mg Mg N F Mg Mg N F Mg Mg N F Mg Mg N F Mg Mg N F Mg Mg N F Mg Mg N F Mg Mg N F Mg Mg N F Mg Mg N F Mg Mg N F Mg Mg N F Mg Mg N F Mg Mg N F Mg Mg N F Mg Mg N F Mg Mg N F Mg Mg N F Mg Mg N F Mg Mg N F Mg Mg N F Mg Mg N F Mg Mg N F Mg Mg N F Mg Mg N F Mg Mg N F Mg Mg N F Mg Mg N F Mg Mg N F Mg Mg N F Mg Mg N F Mg", "substrate_atoms": 105, "positions_from_the_learned_potential_A": [[-3.89, 3.88, 7.14], [-1.94, 5.83, 7.3], [-3.88, 3.89, 9.08], [-1.94, 3.88, 9.09], [-3.88, 5.82, 9.09], [-1.94, 5.82, 10.94], [-3.89, 3.88, 11.09], [-1.94, 5.82, 13.4], [-3.88, 3.88, 13.56], [-1.94, 5.82, 15.39], [-3.88, 5.82, 15.39], [-1.94, 3.88, 15.39], [-3.88, 3.88, 17.22], [-1.94, 5.82, 17.38], [-3.88, 3.88, 19.74], [-1.96, 5.76, 19.86], [-3.88, 3.88, 21.81], [-1.93, 3.84, 21.74], [-3.84, 5.85, 21.8], [-1.82, 5.63, 23.56], [0.02, 7.45, 23.72], [-3.89, 7.76, 7.14], [-1.94, 9.71, 7.3], [-3.88, 7.77, 9.08], [-1.94, 7.76, 9.09], [-3.88, 9.7, 9.09], [-1.94, 9.71, 10.94], [-3.89, 7.76, 11.09], [-1.94, 9.7, 13.4], [-3.88, 7.76, 13.56], [-1.94, 9.7, 15.39], [-3.88, 9.7, 15.39], [-1.94, 7.76, 15.39], [-3.88, 7.76, 17.22], [-1.94, 9.7, 17.38], [-3.8, 7.73, 19.72], [-1.92, 9.76, 19.86], [-3.83, 7.79, 21.64], [-1.93, 7.75, 21.76], [-3.86, 9.73, 21.59], [-2.06, 9.89, 23.57], [-3.87, 3.87, 23.69], [3.87, 7.76, 7.14], [-5.82, 5.83, 7.3], [-7.76, 3.89, 9.08], [-5.83, 3.88, 9.09], [-0.0, 1.94, 9.09], [-5.82, 5.82, 10.94], [3.88, 7.76, 11.09], [-5.82, 5.82, 13.4], [-7.76, 3.88, 13.56], [-5.82, 5.82, 15.39], [0.0, 1.94, 15.39], [-5.82, 3.88, 15.39], [-7.76, 3.88, 17.22], [-5.82, 5.82, 17.38], [-7.75, 3.91, 19.67], [-5.82, 5.8, 19.86], [-0.01, 0.04, 21.69], [-5.82, 3.91, 21.75], [0.01, 1.94, 21.63], [-5.71, 6.02, 23.55], [-3.89, 8.06, 23.72], [-0.01, 3.88, 7.14], [1.95, 5.83, 7.3], [0.0, 3.89, 9.08], [1.94, 3.88, 9.09], [-0.0, 5.82, 9.09], [1.94, 5.82, 10.94], [-0.0, 3.88, 11.09], [1.94, 5.82, 13.4], [0.0, 3.88, 13.56], [1.94, 5.82, 15.39], [0.0, 5.82, 15.39], [-5.82, 7.76, 15.39], [0.0, 3.88, 17.22], [1.94, 5.82, 17.38], [0.0, 3.85, 19.67], [1.94, 5.82, 19.84], [0.0, 3.84, 21.69], [-5.76, 7.75, 21.62], [-0.01, 5.79, 21.59], [1.94, 5.82, 23.32], [3.7, 7.79, 23.58], [-0.01, 7.76, 7.14], [-1.94, 1.95, 7.3], [0.0, 7.77, 9.08], [1.94, 7.76, 9.09], [-0.0, 9.7, 9.09], [-1.94, 1.94, 10.94], [-0.0, 7.76, 11.09], [-1.94, 1.94, 13.4], [0.0, 7.76, 13.56], [-1.94, 1.94, 15.39], [-3.88, 1.94, 15.39], [1.94, 7.76, 15.39], [0.0, 7.76, 17.22], [-1.94, 1.94, 17.38], [-0.07, 7.79, 19.71], [-1.94, 1.96, 19.86], [-0.05, 7.73, 21.64], [1.9, 7.77, 21.61], [-0.03, 9.67, 21.8], [-2.07, 1.73, 23.55], [0.19, 3.86, 23.58], [-4.84, 6.79, 43.26], [-3.87, 8.73, 43.1], [-2.9, 5.82, 43.09], [0.01, 1.94, 42.84], [-3.87, 8.73, 41.01], [-1.93, 7.76, 40.69], [-4.84, 6.79, 40.73], [0.98, 3.88, 40.39], [-1.93, 7.76, 38.62], [-2.9, 5.82, 38.3], [-3.87, 8.73, 38.3], [-4.84, 6.79, 37.98], [-2.9, 5.82, 36.22], [-4.84, 6.79, 35.9], [-1.93, 7.76, 35.9], [-5.81, 4.85, 35.58], [-4.84, 6.79, 33.81], [-3.87, 8.73, 33.49], [-2.89, 5.82, 33.49], [0.01, 1.94, 33.17], [-3.87, 8.73, 31.4], [-1.93, 7.76, 31.08], [-4.84, 6.79, 31.08], [0.98, 3.88, 30.77], [-1.93, 7.76, 29.05], [-2.89, 5.88, 28.72], [-3.89, 8.71, 28.78], [-4.86, 6.88, 28.36], [-2.93, 5.82, 26.67], [-4.91, 6.66, 26.25], [0.01, 1.94, 26.45], [-5.79, 4.75, 26.46], [-2.9, 10.67, 43.26], [-5.81, 4.85, 43.1], [-0.95, 9.7, 43.09], [1.95, 5.82, 42.84], [-5.81, 4.85, 41.01], [-3.87, 3.88, 40.69], [-2.9, 10.67, 40.73], [2.92, 7.76, 40.39], [-3.87, 3.88, 38.62], [-0.96, 9.7, 38.3], [-5.81, 4.85, 38.3], [-2.9, 10.67, 37.98], [-0.96, 9.7, 36.22], [-2.9, 10.67, 35.9], [-3.87, 3.88, 35.9], [-3.87, 8.73, 35.58], [-2.9, 10.67, 33.81], [-5.81, 4.85, 33.49], [-0.95, 9.7, 33.49], [1.95, 5.82, 33.17], [-5.81, 4.85, 31.4], [-3.87, 3.88, 31.08], [-2.9, 10.67, 31.08], [2.92, 7.76, 30.77], [-3.87, 3.88, 28.98], [-0.96, 9.65, 28.72], [-5.83, 4.85, 28.58], [-2.96, 10.52, 28.36], [-0.93, 9.7, 26.67], [-2.8, 10.6, 26.24], [1.95, 5.82, 25.89], [-3.9, 8.43, 25.67], [-0.96, 4.85, 43.26], [0.01, 6.79, 43.1], [0.99, 3.88, 43.09], [-3.87, 3.88, 42.84], [0.01, 6.79, 41.01], [1.95, 5.82, 40.69], [-0.96, 4.85, 40.73], [-2.9, 5.82, 40.39], [1.96, 5.82, 38.62], [0.98, 3.88, 38.3], [0.02, 6.79, 38.3], [-0.96, 4.85, 37.98], [0.98, 3.88, 36.22], [-0.96, 4.85, 35.9], [1.96, 5.82, 35.9], [-1.93, 2.91, 35.58], [-0.96, 4.85, 33.81], [0.01, 6.79, 33.49], [0.99, 3.88, 33.49], [-3.87, 3.88, 33.17], [0.01, 6.79, 31.4], [1.96, 5.82, 31.08], [-0.96, 4.85, 31.08], [-2.9, 5.82, 30.77], [1.95, 5.82, 29.02], [0.98, 3.93, 28.64], [0.03, 6.81, 28.78], [-0.9, 5.0, 28.36], [0.89, 3.92, 26.46], [-1.06, 4.93, 26.25], [-3.87, 3.88, 26.78], [-1.96, 3.01, 26.46], [0.98, 8.73, 43.26], [-1.93, 2.91, 43.1], [2.93, 7.76, 43.09], [-1.93, 7.76, 42.84], [-1.93, 2.91, 41.01], [0.01, 1.94, 40.69], [0.98, 8.73, 40.73], [-0.96, 9.7, 40.39], [0.01, 1.94, 38.62], [2.93, 7.76, 38.3], [-1.92, 2.91, 38.3], [0.98, 8.73, 37.98], [2.92, 7.76, 36.22], [0.99, 8.73, 35.9], [0.01, 1.94, 35.9], [0.01, 6.79, 35.58], [0.98, 8.73, 33.81], [-1.93, 2.91, 33.49], [2.93, 7.76, 33.49], [-1.93, 7.76, 33.17], [-1.93, 2.91, 31.4], [0.01, 1.94, 31.08], [0.98, 8.73, 31.08], [-0.96, 9.7, 30.77], [0.01, 1.94, 28.96], [2.93, 7.71, 28.64], [-1.91, 2.91, 28.58], [1.0, 8.65, 28.36], [3.01, 7.71, 26.45], [1.05, 8.86, 26.25], [-1.93, 7.76, 26.1], [0.03, 7.08, 25.67]], "relaxed_positions_A": [[-3.89, 3.88, 7.14], [-1.94, 5.83, 7.3], [-3.88, 3.89, 9.08], [-1.94, 3.88, 9.09], [-3.88, 5.82, 9.09], [-1.94, 5.82, 10.94], [-3.89, 3.88, 11.09], [-1.94, 5.82, 13.4], [-3.88, 3.88, 13.56], [-1.94, 5.82, 15.39], [-3.88, 5.82, 15.39], [-1.94, 3.88, 15.39], [-3.88, 3.88, 17.22], [-1.94, 5.82, 17.38], [-3.88, 3.88, 19.73], [-1.96, 5.77, 19.85], [-3.88, 3.88, 21.78], [-1.93, 3.84, 21.72], [-3.84, 5.85, 21.78], [-1.82, 5.64, 23.55], [0.02, 7.46, 23.72], [-3.89, 7.76, 7.14], [-1.94, 9.71, 7.3], [-3.88, 7.77, 9.08], [-1.94, 7.76, 9.09], [-3.88, 9.7, 9.09], [-1.94, 9.71, 10.94], [-3.89, 7.76, 11.09], [-1.94, 9.7, 13.4], [-3.88, 7.76, 13.56], [-1.94, 9.7, 15.39], [-3.88, 9.7, 15.39], [-1.94, 7.76, 15.39], [-3.88, 7.76, 17.22], [-1.94, 9.7, 17.38], [-3.81, 7.74, 19.7], [-1.92, 9.76, 19.85], [-3.83, 7.79, 21.63], [-1.94, 7.76, 21.74], [-3.86, 9.73, 21.59], [-2.05, 9.89, 23.55], [-3.88, 3.88, 23.68], [3.87, 7.76, 7.14], [-5.82, 5.83, 7.3], [-7.76, 3.89, 9.08], [-5.83, 3.88, 9.09], [-0.0, 1.94, 9.09], [-5.82, 5.82, 10.94], [3.88, 7.76, 11.09], [-5.82, 5.82, 13.4], [-7.76, 3.88, 13.56], [-5.82, 5.82, 15.39], [0.0, 1.94, 15.39], [-5.82, 3.88, 15.39], [-7.76, 3.88, 17.22], [-5.82, 5.82, 17.38], [-7.76, 3.9, 19.65], [-5.82, 5.8, 19.85], [-0.01, 0.04, 21.67], [-5.83, 3.92, 21.72], [0.0, 1.94, 21.62], [-5.71, 6.01, 23.53], [-3.89, 8.06, 23.72], [-0.01, 3.88, 7.14], [1.95, 5.83, 7.3], [0.0, 3.89, 9.08], [1.94, 3.88, 9.09], [-0.0, 5.82, 9.09], [1.94, 5.82, 10.94], [-0.0, 3.88, 11.09], [1.94, 5.82, 13.4], [0.0, 3.88, 13.56], [1.94, 5.82, 15.39], [0.0, 5.82, 15.39], [-5.82, 7.76, 15.39], [0.0, 3.88, 17.22], [1.94, 5.82, 17.38], [0.0, 3.86, 19.65], [1.94, 5.82, 19.82], [0.01, 3.84, 21.67], [-5.77, 7.75, 21.61], [-0.02, 5.79, 21.59], [1.94, 5.82, 23.32], [3.71, 7.79, 23.57], [-0.01, 7.76, 7.14], [-1.94, 1.95, 7.3], [0.0, 7.77, 9.08], [1.94, 7.76, 9.09], [-0.0, 9.7, 9.09], [-1.94, 1.94, 10.94], [-0.0, 7.76, 11.09], [-1.94, 1.94, 13.4], [0.0, 7.76, 13.56], [-1.94, 1.94, 15.39], [-3.88, 1.94, 15.39], [1.94, 7.76, 15.39], [0.0, 7.76, 17.22], [-1.94, 1.94, 17.38], [-0.07, 7.79, 19.7], [-1.94, 1.96, 19.85], [-0.04, 7.73, 21.62], [1.89, 7.77, 21.61], [-0.03, 9.67, 21.78], [-2.05, 1.75, 23.54], [0.17, 3.85, 23.57], [-4.85, 6.79, 43.31], [-3.87, 8.73, 43.14], [-2.9, 5.82, 43.14], [0.01, 1.94, 42.88], [-3.87, 8.73, 41.05], [-1.93, 7.76, 40.74], [-4.84, 6.79, 40.77], [0.98, 3.88, 40.44], [-1.93, 7.76, 38.67], [-2.9, 5.82, 38.35], [-3.87, 8.73, 38.35], [-4.84, 6.79, 38.03], [-2.9, 5.82, 36.26], [-4.84, 6.79, 35.94], [-1.93, 7.76, 35.94], [-5.81, 4.85, 35.62], [-4.84, 6.79, 33.85], [-3.87, 8.73, 33.53], [-2.9, 5.82, 33.54], [0.01, 1.94, 33.22], [-3.87, 8.73, 31.45], [-1.93, 7.76, 31.13], [-4.84, 6.79, 31.13], [0.98, 3.88, 30.81], [-1.93, 7.76, 29.08], [-2.9, 5.88, 28.75], [-3.89, 8.72, 28.83], [-4.86, 6.88, 28.39], [-2.92, 5.83, 26.69], [-4.91, 6.66, 26.28], [0.01, 1.94, 26.53], [-5.78, 4.75, 26.48], [-2.91, 10.67, 43.31], [-5.81, 4.85, 43.14], [-0.96, 9.7, 43.14], [1.95, 5.82, 42.88], [-5.81, 4.85, 41.05], [-3.87, 3.88, 40.74], [-2.9, 10.67, 40.77], [2.92, 7.76, 40.44], [-3.87, 3.88, 38.67], [-0.96, 9.7, 38.35], [-5.81, 4.85, 38.35], [-2.9, 10.67, 38.03], [-0.96, 9.7, 36.26], [-2.9, 10.67, 35.94], [-3.87, 3.88, 35.94], [-3.87, 8.73, 35.62], [-2.9, 10.67, 33.85], [-5.81, 4.85, 33.53], [-0.96, 9.7, 33.54], [1.95, 5.82, 33.22], [-5.81, 4.85, 31.45], [-3.87, 3.88, 31.13], [-2.9, 10.67, 31.13], [2.92, 7.76, 30.81], [-3.87, 3.88, 29.01], [-0.96, 9.65, 28.75], [-5.83, 4.85, 28.59], [-2.96, 10.52, 28.38], [-0.94, 9.69, 26.69], [-2.81, 10.6, 26.28], [1.95, 5.82, 25.89], [-3.9, 8.42, 25.67], [-0.97, 4.85, 43.31], [0.01, 6.79, 43.14], [0.98, 3.88, 43.14], [-3.87, 3.88, 42.88], [0.01, 6.79, 41.05], [1.95, 5.82, 40.74], [-0.96, 4.85, 40.77], [-2.9, 5.82, 40.44], [1.95, 5.82, 38.67], [0.98, 3.88, 38.35], [0.01, 6.79, 38.35], [-0.96, 4.85, 38.03], [0.98, 3.88, 36.26], [-0.96, 4.85, 35.94], [1.95, 5.82, 35.94], [-1.93, 2.91, 35.62], [-0.96, 4.85, 33.85], [0.01, 6.79, 33.53], [0.98, 3.88, 33.54], [-3.87, 3.88, 33.22], [0.01, 6.79, 31.45], [1.95, 5.82, 31.13], [-0.96, 4.85, 31.13], [-2.9, 5.82, 30.81], [1.95, 5.82, 29.06], [0.97, 3.93, 28.68], [0.03, 6.81, 28.83], [-0.9, 5.0, 28.39], [0.9, 3.93, 26.47], [-1.05, 4.93, 26.28], [-3.87, 3.88, 26.83], [-1.96, 3.01, 26.48], [0.97, 8.73, 43.31], [-1.93, 2.91, 43.14], [2.92, 7.76, 43.14], [-1.93, 7.76, 42.88], [-1.93, 2.91, 41.05], [0.01, 1.94, 40.74], [0.98, 8.73, 40.77], [-0.96, 9.7, 40.44], [0.01, 1.94, 38.67], [2.92, 7.76, 38.35], [-1.93, 2.91, 38.35], [0.98, 8.73, 38.03], [2.92, 7.76, 36.26], [0.98, 8.73, 35.94], [0.01, 1.94, 35.94], [0.01, 6.79, 35.62], [0.98, 8.73, 33.85], [-1.93, 2.91, 33.53], [2.92, 7.76, 33.54], [-1.93, 7.76, 33.22], [-1.93, 2.91, 31.45], [0.01, 1.94, 31.13], [0.98, 8.73, 31.13], [-0.96, 9.7, 30.81], [0.01, 1.94, 28.97], [2.93, 7.71, 28.68], [-1.91, 2.91, 28.59], [1.0, 8.64, 28.38], [3.01, 7.71, 26.47], [1.05, 8.86, 26.28], [-1.94, 7.76, 26.13], [0.02, 7.1, 25.67]], "largest_force_eV_per_A": 0.011}, "run_times": ["structure search with the learned potential PET-MAD and D3 (233 atoms): 305 s on 16 vCPUs (AMD EPYC).", "r²SCAN+rVV10 potentials and edges of a bulk crystal in our DFT code, 2 runs (7 to 8 atoms): 4 s each on 16 vCPUs (AMD EPYC).", "HSE06 band edges of a bulk crystal in our DFT code, 2 runs (7 to 8 atoms): 4 to 5 s each on 16 vCPUs (AMD EPYC).", "r²SCAN+rVV10 relaxation of a slab in our DFT code, 3 runs (105 to 233 atoms): 122 to 1,032 s each on 16 vCPUs (Intel Xeon).", "r²SCAN+rVV10 single point of a slab in our DFT code, 3 runs (105 to 233 atoms): 51 to 844 s each on 16 vCPUs (AMD EPYC, Intel Xeon)."]}